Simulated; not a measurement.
{"series": "Wet etching by H₃O⁺ (hydrolysis), with 6 further water molecules: Si(OH)₃ bound to N", "what_changes": "the group that leaves", "about": "These values are gathered from the members' own records, and the series may have further members that aren't given here. A pair of members is compared in the methods that have both. The methods disagree on it if two put it in opposite orders, each by more than any stated margin, and it's otherwise too close to tell if one is within that margin. Signs are counted likewise. A percentage is null where the mean size is within the margin. Agreement between methods doesn't show that they're right.", "quantities": [{"quantity": "the free-energy barrier at 25 °C, in kJ/mol, as the largest rise from the separate reactants, their complex or an intermediate", "methods_and_checks": ["Each cluster is a free molecule, whose name gives the bond that breaks after a dash, or as atoms 1 and 2 of its SMILES, and one step's rate isn't a film's etch rate. The functionals' values are def2-TZVPD single points by PySCF 2.15.1, in SMD water unless another continuum is named, on B3LYP-D4's structures, which a learned potential proposed, and with B3LYP-D4's vibrations. Any CCSD(T) is Psi4 1.11's DLPNO, with MP2's correction to the basis limit and ωB97M-V's solvation. The separate reactants are the cluster alone, and the etchant with its waters, each at 1 mol/L but for water, which is pure. Every method's barrier is along the path whose top is the lowest found by ωB97M-V, though it may start from a minimum beside that path, and every method's highest free energy is on that same path, which needn't be the lowest by the other methods. These calculations missed their check against measurements. ωB97M-V's barriers are 13 kJ/mol (17%) off on average for molecules in water, and order 49 of 53 clearly different pairs rightly, but its differences are about as far off as the measured ones are large. Against films' etch rates it's 27 kJ/mol (30%) off for Si, Ge and their compounds, and 44 (54%) too low for metals' oxides. It orders only 24 of 35 clear pairs of films rightly, and wrongly makes nitride faster than silica in dilute HF, and Ge slower than Si in H₂O₂.", "Water's own path also runs in such a bath, so a barrier above water's doesn't mean that this etchant slows the step."], "members": [{"member": "Si(OH)₃–NH₂", "note": "Associative.", "ωB97M-V": 24.7, "PBE0-D3(BJ)": 29.4, "r²SCAN-D4": 20.7, "LC-ωPBE-D3(BJ)": 30.5, "ωB97M-V in C-PCM": 25.0}, {"member": "Si(OH)₃–NHSiH₃", "note": "Associative.", "ωB97M-V": 39.1, "PBE0-D3(BJ)": 42.9, "r²SCAN-D4": 37.2, "LC-ωPBE-D3(BJ)": 46.9, "ωB97M-V in C-PCM": 37.1}], "agreement": {"margin": 4.0, "all methods": {"on_each_member's_sign": {"agree": 2, "disagree": 0}, "on_each_pair's_order": {"agree": 1, "disagree": 0}}, "PBE0-D3(BJ) against ωB97M-V": {"on_each_member's_sign": {"agree": 2, "disagree": 0}, "on_each_pair's_order": {"agree": 1, "disagree": 0}, "mean_difference": 4.25, "mean_absolute_difference_as_percent_of_the_mean_size": 13.3, "mean_absolute_difference_in_changes_between_members_as_percent_of_their_mean_size": 6.3}, "r²SCAN-D4 against ωB97M-V": {"on_each_member's_sign": {"agree": 2, "disagree": 0}, "on_each_pair's_order": {"agree": 1, "disagree": 0}, "mean_difference": -2.95, "mean_absolute_difference_as_percent_of_the_mean_size": 9.2, "mean_absolute_difference_in_changes_between_members_as_percent_of_their_mean_size": 14.6}, "LC-ωPBE-D3(BJ) against ωB97M-V": {"on_each_member's_sign": {"agree": 2, "disagree": 0}, "on_each_pair's_order": {"agree": 1, "disagree": 0}, "mean_difference": 6.8, "mean_absolute_difference_as_percent_of_the_mean_size": 21.3, "mean_absolute_difference_in_changes_between_members_as_percent_of_their_mean_size": 13.9}, "ωB97M-V in C-PCM against ωB97M-V": {"on_each_member's_sign": {"agree": 2, "disagree": 0}, "on_each_pair's_order": {"agree": 1, "disagree": 0}, "mean_difference": -0.85, "mean_absolute_difference_as_percent_of_the_mean_size": 3.6, "mean_absolute_difference_in_changes_between_members_as_percent_of_their_mean_size": 16.0}}}, {"quantity": "the path's highest free energy above the separate reactants at 25 °C, in kJ/mol", "methods_and_checks": ["Each cluster is a free molecule, whose name gives the bond that breaks after a dash, or as atoms 1 and 2 of its SMILES, and one step's rate isn't a film's etch rate. The functionals' values are def2-TZVPD single points by PySCF 2.15.1, in SMD water unless another continuum is named, on B3LYP-D4's structures, which a learned potential proposed, and with B3LYP-D4's vibrations. Any CCSD(T) is Psi4 1.11's DLPNO, with MP2's correction to the basis limit and ωB97M-V's solvation. The separate reactants are the cluster alone, and the etchant with its waters, each at 1 mol/L but for water, which is pure. Every method's barrier is along the path whose top is the lowest found by ωB97M-V, though it may start from a minimum beside that path, and every method's highest free energy is on that same path, which needn't be the lowest by the other methods. These calculations missed their check against measurements. ωB97M-V's barriers are 13 kJ/mol (17%) off on average for molecules in water, and order 49 of 53 clearly different pairs rightly, but its differences are about as far off as the measured ones are large. Against films' etch rates it's 27 kJ/mol (30%) off for Si, Ge and their compounds, and 44 (54%) too low for metals' oxides. It orders only 24 of 35 clear pairs of films rightly, and wrongly makes nitride faster than silica in dilute HF, and Ge slower than Si in H₂O₂.", "Water's own path also runs in such a bath, so a barrier above water's doesn't mean that this etchant slows the step."], "members": [{"member": "Si(OH)₃–NH₂", "ωB97M-V": 11.1, "PBE0-D3(BJ)": 12.2, "r²SCAN-D4": 1.5, "LC-ωPBE-D3(BJ)": 20.9, "ωB97M-V in C-PCM": 9.9}, {"member": "Si(OH)₃–NHSiH₃", "ωB97M-V": 39.1, "PBE0-D3(BJ)": 42.9, "r²SCAN-D4": 37.2, "LC-ωPBE-D3(BJ)": 46.9, "ωB97M-V in C-PCM": 37.1}], "agreement": {"margin": 4.0, "all methods": {"on_each_member's_sign": {"agree": 1, "disagree": 0, "too_close_to_tell": 1}, "on_each_pair's_order": {"agree": 1, "disagree": 0}}, "PBE0-D3(BJ) against ωB97M-V": {"on_each_member's_sign": {"agree": 2, "disagree": 0}, "on_each_pair's_order": {"agree": 1, "disagree": 0}, "mean_difference": 2.45, "mean_absolute_difference_as_percent_of_the_mean_size": 9.8, "mean_absolute_difference_in_changes_between_members_as_percent_of_their_mean_size": 9.6}, "r²SCAN-D4 against ωB97M-V": {"on_each_member's_sign": {"agree": 1, "disagree": 0, "too_close_to_tell": 1}, "on_each_pair's_order": {"agree": 1, "disagree": 0}, "mean_difference": -5.75, "mean_absolute_difference_as_percent_of_the_mean_size": 22.9, "mean_absolute_difference_in_changes_between_members_as_percent_of_their_mean_size": 27.5}, "LC-ωPBE-D3(BJ) against ωB97M-V": {"on_each_member's_sign": {"agree": 2, "disagree": 0}, "on_each_pair's_order": {"agree": 1, "disagree": 0}, "mean_difference": 8.8, "mean_absolute_difference_as_percent_of_the_mean_size": 35.1, "mean_absolute_difference_in_changes_between_members_as_percent_of_their_mean_size": 7.1}, "ωB97M-V in C-PCM against ωB97M-V": {"on_each_member's_sign": {"agree": 2, "disagree": 0}, "on_each_pair's_order": {"agree": 1, "disagree": 0}, "mean_difference": -1.6, "mean_absolute_difference_as_percent_of_the_mean_size": 6.4, "mean_absolute_difference_in_changes_between_members_as_percent_of_their_mean_size": 2.9}}}]}